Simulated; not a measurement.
{"material": "Fm-3m KCl(110) on Fddd RuAl₂(111)", "family": "junctions of semiconductors and insulators", "design": {"substrate": "RuAl2", "film": "KCl", "fit": 1}, "method": "One abrupt interface between two stoichiometric slabs in vacuum, at 0 K, with the film strained to the substrate. Indices are on the axes of each space group's standard setting. Each crystal was relaxed beforehand in r²SCAN+rVV10 in VASP. The learned potential PET-MAD ranked its faces and endings, and with D3 chose the arrangement, and but for magnetic metals and some other magnets set the film's thinning and inner displacements and each slab's far face, which DFT holds as they are. r²SCAN+rVV10 in our DFT code (PAW, 480 eV, dipole correction) relaxed up to 6 Å on each side of the interface, and the same atoms of each slab alone, for up to three pairs of endings. The values are those of the pair with the highest work of separation less the cost of its two cuts, which is the potential's less what the bare slabs gain in DFT. Band edges are those of the unstrained bulk crystals in HSE06, plus any spin–orbit shift from r²SCAN in VASP, lined up by the atoms' potentials in each slab's middle, and followed to the interface along any field there.", "check_against_measurements": {"summary": "The valence offsets were compared with published measurements on 103 pairs, whatever face was measured, and the conduction offsets on 40, many of them derived from measured gaps. They were 0.91 and 0.93 eV off (root mean square). Half of the valence offsets were within 0.38 eV, but 19 missed by over 1 eV, and the worst by 3.9 eV. Sorted afterwards, those with a face that is said to be made neutral by a partly filled plane, or with a warning of a field, did no better than predicting no change, and those with a gap of over 6 eV were about 1.2 eV off. The work and the dipole are unchecked. About a fifth of the library was added after this comparison: most of its magnets, ordered alloys and semimetals, every crystal of over 24 atoms, and those with Pr, Nd or a noble gas.", "properties": {"valence offset": {"bar": "missed, with a mean error in a change of 0.92 eV, against a bar of 0.35 and 1.76 for predicting no change", "least_change_taken_as_resolved": "0.95 eV"}, "conduction offset": {"bar": "missed, with a mean error in a change of 0.70 eV, against a bar of 0.35 and 1.42 for predicting no change", "least_change_taken_as_resolved": "0.95 eV"}}}, "known_limit": "Our DFT code often warns that a k-mesh, which is shifted off Γ, lacks the crystal's symmetry. For 107 bulk crystals with that warning, the HSE06 gaps were within 0.1 eV of VASP's. Its effect on the slabs is untested.", "warnings": ["Nothing tests how far the two crystals would react in time, or whether this interface could be grown. Other faces, endings or oxygen contents can give very different values."], "caution": "Some of these results are doubtful; see the notes after them.", "substrate": {"formula": "RuAl2", "space_group": "Fddd", "lattice_lengths_A": [4.699, 7.963, 8.772], "face": "(111)", "cells_in_the_ending": 1, "outer_planes_before_relaxing": "Al, RuAl at 1.1 Å, RuAl at 2.3 Å", "on_the_relaxed_bare_face": "each element's outermost atom lies at a depth of 0.0 Å for Al and 1.1 Å for Ru", "hse06_gap_eV": 0.59, "r2scan_rvv10_gap_without_spin_orbit_coupling_eV": 0.18, "spin_orbit_coupling_included": true, "bare_ionisation_energy_eV": 4.01, "bare_electron_affinity_eV": 3.41}, "film": {"formula": "KCl", "space_group": "Fm-3m", "lattice_lengths_A": [6.24, 6.24, 6.24], "face": "(110)", "cells_in_the_ending": 1, "outer_planes_before_relaxing": "KCl, KCl at 2.2 Å", "on_the_relaxed_bare_face": "each element's outermost atom lies at a depth of 0.0 Å for Cl and 0.1 Å for K", "note": "The lattice lengths are the unstrained crystal's, and the bare levels the strained film's.", "hse06_gap_eV": 6.59, "r2scan_rvv10_gap_without_spin_orbit_coupling_eV": 5.81, "spin_orbit_coupling_included": false, "bare_ionisation_energy_eV": 7.21, "bare_electron_affinity_eV": 0.61}, "fit": "4 cells of KCl(110) on 5 of RuAl₂(111), with [1-12] along [2-1-1], in 111.7 Å² and 252 atoms; the film is strained by +2.5% and −1.1% in the plane and −0.9% along its normal", "values": {"valence_offset_eV": -5.26, "conduction_offset_eV": 0.74, "work_of_separation_J_per_m2": 0.47, "shortest_distance_across_A": 2.39, "interface_dipole_eV": -2.07, "alignment": "straddling (type I), with the lower conduction edge in RuAl₂ and the higher valence edge in RuAl₂"}, "standard_errors": {}, "definitions": {"valence_offset_eV": "The film's valence edge less the substrate's.", "conduction_offset_eV": "The film's conduction edge less the substrate's.", "work_of_separation_J_per_m2": "The energy to part the interface into two relaxed slabs, with the film still strained.", "shortest_distance_across_A": "The shortest distance between an atom of the substrate and one of the film.", "interface_dipole_eV": "How far joining raises the film's levels against the substrate's, from where a common vacuum level puts them."}, "search": ["the learned potential PET-MAD, with D3's dispersion, relaxed 32 placings, and has a work of separation of 0.48 J/m² for this one", "RuAl₂ ends, before relaxing and in one cell of its face, in Al, RuAl at 1.1 Å, RuAl at 2.3 Å", "KCl ends, before relaxing and in one cell of its face, in KCl, KCl at 2.2 Å"], "other_endings": [], "bonding": "shortest distance across 2.39 Å (Cl–Al, the film's atom first); contacts within 1.17 times their covalent radii and 0.7 Å of both atoms' shortest: Cl–Al 3.6 per nm² at 2.39–2.54 Å, K–Al 3.6 per nm² at 3.24–3.71 Å, K–Ru 3.6 per nm² at 3.54–4.04 Å", "structure": {"cell_A": [[5.817, 4.83, 0.0], [-11.48, 9.661, 0.0], [0.0, 0.0, 56.0]], "symbols": "Al Al Ru Ru Al Al Al Al Ru Ru Al Al Al Al Ru Ru Al Al Al Al Ru Ru Al Al Al Al Ru Ru Al Al Al Al Ru Ru Al Al Al Al Ru Ru Al Al Al Al Ru Ru Al Al Al Al Ru Ru Al Al Al Al Ru Ru Al Al Al Al Ru Ru Al Al Al Al Ru Ru Al Al Al Al Ru Ru Al Al Al Al Ru Ru Al Al Al Al Ru Ru Al Al Al Al Ru Ru Al Al Al Al Ru Ru Al Al Al Al Ru Ru Al Al Al Al Ru Ru Al Al Al Al Ru Ru Al Al Al Al Ru Ru Al Al Al Al Ru Ru Al Al Al Al Ru Ru Al Al Al Al Ru Ru Al Al Al Al Ru Ru Al Al Al Al Ru Ru Al Al Al Al Ru Ru Al Al Al Al Ru Ru Al Al Al Al Ru Ru Al Al Al Al Ru Ru Al Al K Cl K Cl K Cl K Cl K Cl K Cl K Cl K Cl K Cl K Cl K Cl K Cl K Cl K Cl K Cl K Cl K Cl K Cl K Cl K Cl K Cl K Cl K Cl K Cl K Cl K Cl K Cl K Cl K Cl K Cl K Cl K Cl K Cl K Cl K Cl K Cl", "substrate_atoms": 180, "positions_from_the_learned_potential_A": [[-4.17, 12.6, 7.35], [-2.86, 9.86, 7.97], [-7.71, 7.37, 8.39], [-10.0, 9.3, 9.36], [-4.2, 11.52, 9.62], [-7.72, 8.78, 10.47], [-6.49, 11.04, 10.84], [-4.19, 13.02, 11.74], [-4.23, 10.47, 12.08], [-7.74, 7.63, 12.97], [-6.6, 9.91, 13.26], [-4.29, 11.9, 14.18], [-8.88, 9.33, 14.52], [-1.95, 11.32, 15.44], [-5.43, 13.6, 15.73], [-4.31, 10.76, 16.65], [-8.99, 8.21, 16.94], [-6.68, 10.21, 17.85], [-5.45, 12.47, 18.19], [-8.96, 9.63, 19.11], [-3.2, 11.91, 19.4], [-5.51, 13.9, 20.32], [-5.56, 11.35, 20.61], [-9.07, 8.51, 21.53], [-3.22, 10.77, 21.87], [-5.53, 12.76, 22.79], [-5.59, 10.21, 23.08], [-3.27, 12.21, 23.97], [-7.95, 9.66, 24.31], [-5.63, 11.65, 25.22], [-10.23, 9.07, 25.54], [-3.28, 11.11, 26.49], [-7.96, 8.55, 26.71], [-5.61, 10.49, 27.6], [-4.58, 12.83, 27.97], [-3.42, 9.89, 28.77], [-0.75, 7.77, 7.35], [0.57, 5.03, 7.97], [1.53, 7.37, 8.39], [-0.75, 9.3, 9.36], [-0.77, 6.69, 9.62], [-4.29, 3.95, 10.47], [-3.06, 6.21, 10.84], [-0.76, 8.19, 11.74], [-0.81, 5.64, 12.08], [1.5, 7.63, 12.97], [-3.18, 5.08, 13.26], [-0.86, 7.07, 14.18], [0.36, 9.33, 14.52], [1.48, 6.49, 15.44], [-2.0, 8.77, 15.73], [-0.89, 5.93, 16.65], [0.25, 8.21, 16.94], [-3.25, 5.38, 17.85], [-2.03, 7.64, 18.19], [-5.53, 4.8, 19.11], [0.23, 7.08, 19.4], [-2.08, 9.07, 20.32], [-2.13, 6.52, 20.61], [0.18, 8.51, 21.53], [0.21, 5.94, 21.87], [-2.1, 7.93, 22.79], [-2.16, 5.38, 23.08], [0.15, 7.37, 23.96], [-4.53, 4.84, 24.31], [-2.25, 6.8, 25.21], [-1.0, 9.06, 25.55], [0.1, 6.29, 26.43], [1.27, 8.51, 26.66], [-2.21, 5.61, 27.64], [-1.24, 7.97, 27.99], [0.01, 5.12, 28.67], [-5.37, 7.77, 7.35], [-4.06, 5.03, 7.97], [-3.09, 7.37, 8.39], [-5.37, 9.3, 9.36], [-5.39, 6.69, 9.62], [-3.1, 8.78, 10.47], [-1.87, 11.04, 10.84], [-5.38, 8.19, 11.74], [-5.43, 5.64, 12.08], [-3.12, 7.63, 12.97], [-1.98, 9.91, 13.26], [-5.49, 7.07, 14.18], [-4.26, 9.33, 14.52], [-3.14, 6.49, 15.44], [-6.63, 8.77, 15.73], [-5.51, 5.93, 16.65], [-4.37, 8.21, 16.94], [-2.06, 10.21, 17.85], [-6.65, 7.64, 18.19], [-4.34, 9.63, 19.11], [-4.39, 7.08, 19.4], [-6.7, 9.07, 20.32], [-6.76, 6.52, 20.61], [-4.45, 8.51, 21.53], [-4.41, 5.94, 21.87], [-6.73, 7.93, 22.79], [-0.96, 10.21, 23.08], [-4.47, 7.37, 23.97], [-3.33, 9.66, 24.31], [-6.83, 6.81, 25.22], [-5.61, 9.07, 25.54], [-4.5, 6.26, 26.54], [-3.36, 8.53, 26.69], [-1.01, 10.46, 27.64], [-5.82, 8.0, 27.98], [-4.71, 4.89, 28.78], [2.68, 2.94, 7.35], [-7.49, 9.86, 7.97], [-6.52, 12.2, 8.39], [2.68, 4.47, 9.36], [-8.82, 11.52, 9.62], [-6.53, 13.61, 10.47], [0.37, 1.38, 10.84], [2.67, 3.36, 11.74], [-8.86, 10.47, 12.08], [-6.55, 12.46, 12.97], [0.25, 0.25, 13.26], [2.57, 2.24, 14.18], [3.79, 4.5, 14.52], [-6.57, 11.32, 15.44], [1.43, 3.94, 15.73], [-8.94, 10.76, 16.65], [3.68, 3.38, 16.94], [0.18, 0.55, 17.85], [1.4, 2.81, 18.19], [3.71, 4.8, 19.11], [-7.82, 11.91, 19.4], [1.35, 4.24, 20.32], [1.29, 1.69, 20.61], [3.61, 3.68, 21.53], [-7.84, 10.77, 21.87], [1.33, 3.1, 22.79], [-10.21, 10.21, 23.08], [-7.89, 12.21, 23.97], [4.73, 4.81, 24.3], [1.23, 1.97, 25.19], [2.45, 4.22, 25.58], [-7.91, 11.15, 26.47], [-6.75, 13.4, 26.73], [-10.21, 10.49, 27.58], [2.21, 3.15, 28.05], [-7.96, 10.04, 28.76], [-1.94, 2.94, 7.35], [5.19, 5.03, 7.97], [0.34, 2.54, 8.39], [-1.95, 4.47, 9.36], [-1.96, 1.86, 9.62], [0.33, 3.95, 10.47], [1.56, 6.21, 10.84], [-1.95, 3.36, 11.74], [3.82, 5.64, 12.08], [0.31, 2.8, 12.97], [1.45, 5.08, 13.26], [-2.06, 2.24, 14.18], [-0.83, 4.5, 14.52], [0.29, 1.66, 15.44], [-3.2, 3.94, 15.73], [3.74, 5.93, 16.65], [-0.94, 3.38, 16.94], [1.37, 5.38, 17.85], [-3.22, 2.81, 18.19], [-0.91, 4.8, 19.11], [-0.96, 2.25, 19.4], [-3.27, 4.24, 20.32], [2.49, 6.52, 20.61], [-1.02, 3.68, 21.53], [-0.99, 1.11, 21.87], [-3.3, 3.1, 22.79], [2.47, 5.38, 23.08], [-1.04, 2.54, 23.96], [0.1, 4.82, 24.3], [2.4, 6.79, 25.2], [-2.19, 4.22, 25.55], [-1.08, 1.46, 26.41], [0.09, 3.7, 26.65], [2.42, 5.63, 27.66], [-2.44, 3.13, 28.01], [4.74, 5.41, 28.75], [-6.26, 13.3, 48.6], [0.16, 1.82, 48.65], [-2.01, 2.43, 46.55], [3.06, 4.25, 46.55], [-6.26, 13.3, 44.33], [0.15, 1.83, 44.33], [-2.01, 2.43, 42.15], [3.06, 4.24, 42.15], [-6.26, 13.3, 39.96], [0.15, 1.83, 39.96], [-2.01, 2.43, 37.77], [3.06, 4.24, 37.77], [-6.26, 13.26, 35.61], [0.09, 1.84, 35.59], [-1.86, 2.65, 33.45], [3.08, 4.04, 33.44], [-6.11, 12.43, 31.04], [-0.68, 1.03, 31.04], [0.9, 4.85, 48.6], [1.65, 7.86, 48.65], [-0.51, 8.47, 46.55], [-1.26, 5.45, 46.55], [0.9, 4.85, 44.33], [1.65, 7.87, 44.33], [-0.52, 8.47, 42.15], [-1.26, 5.45, 42.15], [0.9, 4.85, 39.96], [1.65, 7.87, 39.96], [-0.52, 8.47, 37.77], [-1.26, 5.45, 37.77], [0.98, 4.85, 35.64], [1.7, 7.89, 35.48], [-0.55, 8.62, 33.49], [-0.93, 5.56, 33.32], [1.94, 5.74, 31.24], [-4.57, 3.93, 31.01], [-3.43, 6.05, 48.6], [-2.68, 9.07, 48.65], [-4.84, 9.68, 46.55], [-5.59, 6.66, 46.55], [-3.43, 6.05, 44.33], [-2.68, 9.07, 44.33], [-4.84, 9.68, 42.15], [-5.59, 6.66, 42.15], [-3.43, 6.05, 39.96], [-2.68, 9.07, 39.96], [-4.84, 9.68, 37.77], [-5.59, 6.66, 37.77], [-3.37, 6.07, 35.63], [-2.7, 9.08, 35.57], [-5.01, 9.66, 33.58], [-5.45, 6.69, 33.45], [-2.77, 6.38, 31.08], [-3.33, 9.34, 31.11], [-7.75, 7.26, 48.6], [-7.0, 10.28, 48.65], [-9.16, 10.89, 46.55], [-4.09, 12.7, 46.55], [-7.75, 7.26, 44.33], [-7.0, 10.28, 44.33], [-9.17, 10.88, 42.15], [-4.09, 12.7, 42.15], [-7.75, 7.26, 39.96], [-7.0, 10.28, 39.96], [-9.17, 10.88, 37.77], [-4.09, 12.7, 37.77], [-7.76, 7.26, 35.6], [-7.14, 10.28, 35.56], [-9.45, 10.79, 33.38], [-4.09, 12.55, 33.38], [-7.3, 6.89, 31.03], [-7.71, 9.87, 31.12]], "relaxed_positions_A": [[-4.17, 12.6, 7.35], [-2.86, 9.86, 7.97], [-7.71, 7.37, 8.39], [-10.0, 9.3, 9.36], [-4.2, 11.52, 9.62], [-7.72, 8.78, 10.47], [-6.49, 11.04, 10.84], [-4.19, 13.02, 11.74], [-4.23, 10.47, 12.08], [-7.74, 7.63, 12.97], [-6.6, 9.91, 13.26], [-4.29, 11.9, 14.18], [-8.88, 9.33, 14.52], [-1.95, 11.32, 15.44], [-5.43, 13.6, 15.73], [-4.31, 10.76, 16.65], [-8.99, 8.21, 16.94], [-6.68, 10.21, 17.85], [-5.45, 12.47, 18.19], [-8.96, 9.63, 19.11], [-3.2, 11.91, 19.4], [-5.51, 13.9, 20.32], [-5.56, 11.35, 20.61], [-9.07, 8.51, 21.53], [-3.22, 10.77, 21.87], [-5.53, 12.76, 22.79], [-5.59, 10.21, 23.08], [-3.26, 12.21, 23.98], [-7.94, 9.67, 24.32], [-5.63, 11.65, 25.21], [-10.2, 9.07, 25.54], [-3.26, 11.14, 26.46], [-7.93, 8.57, 26.73], [-5.6, 10.52, 27.6], [-4.55, 12.85, 27.97], [-3.35, 9.96, 28.75], [-0.75, 7.77, 7.35], [0.57, 5.03, 7.97], [1.53, 7.37, 8.39], [-0.75, 9.3, 9.36], [-0.77, 6.69, 9.62], [-4.29, 3.95, 10.47], [-3.06, 6.21, 10.84], [-0.76, 8.19, 11.74], [-0.81, 5.64, 12.08], [1.5, 7.63, 12.97], [-3.18, 5.08, 13.26], [-0.86, 7.07, 14.18], [0.36, 9.33, 14.52], [1.48, 6.49, 15.44], [-2.0, 8.77, 15.73], [-0.89, 5.93, 16.65], [0.25, 8.21, 16.94], [-3.25, 5.38, 17.85], [-2.03, 7.64, 18.19], [-5.53, 4.8, 19.11], [0.23, 7.08, 19.4], [-2.08, 9.07, 20.32], [-2.13, 6.52, 20.61], [0.18, 8.51, 21.53], [0.21, 5.94, 21.87], [-2.1, 7.93, 22.79], [-2.16, 5.38, 23.08], [0.15, 7.37, 23.97], [-4.53, 4.83, 24.3], [-2.23, 6.8, 25.2], [-0.98, 9.05, 25.54], [0.12, 6.3, 26.41], [1.28, 8.52, 26.67], [-2.21, 5.64, 27.63], [-1.18, 7.98, 28.0], [0.03, 5.2, 28.69], [-5.37, 7.77, 7.35], [-4.06, 5.03, 7.97], [-3.09, 7.37, 8.39], [-5.37, 9.3, 9.36], [-5.39, 6.69, 9.62], [-3.1, 8.78, 10.47], [-1.87, 11.04, 10.84], [-5.38, 8.19, 11.74], [-5.43, 5.64, 12.08], [-3.12, 7.63, 12.97], [-1.98, 9.91, 13.26], [-5.49, 7.07, 14.18], [-4.26, 9.33, 14.52], [-3.14, 6.49, 15.44], [-6.63, 8.77, 15.73], [-5.51, 5.93, 16.65], [-4.37, 8.21, 16.94], [-2.06, 10.21, 17.85], [-6.65, 7.64, 18.19], [-4.34, 9.63, 19.11], [-4.39, 7.08, 19.4], [-6.7, 9.07, 20.32], [-6.76, 6.52, 20.61], [-4.45, 8.51, 21.53], [-4.41, 5.94, 21.87], [-6.73, 7.93, 22.79], [-0.96, 10.21, 23.08], [-4.47, 7.38, 23.98], [-3.32, 9.66, 24.3], [-6.81, 6.81, 25.21], [-5.59, 9.06, 25.54], [-4.48, 6.27, 26.5], [-3.34, 8.54, 26.71], [-1.0, 10.48, 27.64], [-5.78, 8.0, 27.98], [-4.65, 4.97, 28.76], [2.68, 2.94, 7.35], [-7.49, 9.86, 7.97], [-6.52, 12.2, 8.39], [2.68, 4.47, 9.36], [-8.82, 11.52, 9.62], [-6.53, 13.61, 10.47], [0.37, 1.38, 10.84], [2.67, 3.36, 11.74], [-8.86, 10.47, 12.08], [-6.55, 12.46, 12.97], [0.25, 0.25, 13.26], [2.57, 2.24, 14.18], [3.79, 4.5, 14.52], [-6.57, 11.32, 15.44], [1.43, 3.94, 15.73], [-8.94, 10.76, 16.65], [3.68, 3.38, 16.94], [0.18, 0.55, 17.85], [1.4, 2.81, 18.19], [3.71, 4.8, 19.11], [-7.82, 11.91, 19.4], [1.35, 4.24, 20.32], [1.29, 1.69, 20.61], [3.61, 3.68, 21.53], [-7.84, 10.77, 21.87], [1.33, 3.1, 22.79], [-10.21, 10.21, 23.08], [-7.88, 12.22, 23.99], [4.73, 4.83, 24.3], [1.23, 1.99, 25.18], [2.47, 4.22, 25.59], [-7.91, 11.2, 26.46], [-6.72, 13.42, 26.76], [-10.22, 10.52, 27.58], [2.18, 3.19, 28.08], [-7.95, 10.09, 28.74], [-1.94, 2.94, 7.35], [5.19, 5.03, 7.97], [0.34, 2.54, 8.39], [-1.95, 4.47, 9.36], [-1.96, 1.86, 9.62], [0.33, 3.95, 10.47], [1.56, 6.21, 10.84], [-1.95, 3.36, 11.74], [3.82, 5.64, 12.08], [0.31, 2.8, 12.97], [1.45, 5.08, 13.26], [-2.06, 2.24, 14.18], [-0.83, 4.5, 14.52], [0.29, 1.66, 15.44], [-3.2, 3.94, 15.73], [3.74, 5.93, 16.65], [-0.94, 3.38, 16.94], [1.37, 5.38, 17.85], [-3.22, 2.81, 18.19], [-0.91, 4.8, 19.11], [-0.96, 2.25, 19.4], [-3.27, 4.24, 20.32], [2.49, 6.52, 20.61], [-1.02, 3.68, 21.53], [-0.99, 1.11, 21.87], [-3.3, 3.1, 22.79], [2.47, 5.38, 23.08], [-1.03, 2.54, 23.97], [0.11, 4.82, 24.3], [2.4, 6.8, 25.19], [-2.18, 4.22, 25.55], [-1.08, 1.5, 26.39], [0.1, 3.7, 26.67], [2.43, 5.65, 27.66], [-2.43, 3.17, 28.02], [4.76, 5.5, 28.74], [-6.3, 13.34, 48.61], [0.12, 1.86, 48.66], [-2.04, 2.47, 46.56], [3.02, 4.29, 46.55], [-6.29, 13.34, 44.33], [0.12, 1.87, 44.33], [-2.05, 2.47, 42.15], [3.02, 4.28, 42.15], [-6.29, 13.34, 39.96], [0.12, 1.87, 39.96], [-2.05, 2.47, 37.77], [3.02, 4.28, 37.77], [-6.29, 13.31, 35.58], [0.05, 1.88, 35.59], [-1.93, 2.73, 33.41], [3.05, 4.1, 33.45], [-6.11, 12.57, 31.05], [-0.67, 1.13, 31.05], [0.86, 4.88, 48.61], [1.61, 7.9, 48.66], [-0.55, 8.51, 46.56], [-1.3, 5.49, 46.55], [0.86, 4.89, 44.33], [1.61, 7.9, 44.33], [-0.55, 8.51, 42.15], [-1.3, 5.49, 42.15], [0.86, 4.89, 39.96], [1.61, 7.9, 39.96], [-0.55, 8.51, 37.77], [-1.3, 5.49, 37.77], [0.96, 4.88, 35.61], [1.65, 7.93, 35.52], [-0.58, 8.69, 33.46], [-1.02, 5.64, 33.42], [1.96, 5.8, 31.22], [-4.46, 4.02, 31.12], [-3.47, 6.09, 48.61], [-2.71, 9.11, 48.66], [-4.87, 9.72, 46.56], [-5.62, 6.7, 46.55], [-3.46, 6.09, 44.33], [-2.72, 9.11, 44.33], [-4.88, 9.72, 42.15], [-5.62, 6.7, 42.15], [-3.46, 6.09, 39.96], [-2.72, 9.11, 39.96], [-4.88, 9.72, 37.77], [-5.62, 6.7, 37.77], [-3.38, 6.11, 35.58], [-2.74, 9.13, 35.59], [-5.05, 9.72, 33.53], [-5.52, 6.76, 33.52], [-2.7, 6.48, 31.04], [-3.28, 9.45, 31.14], [-7.79, 7.3, 48.61], [-7.04, 10.32, 48.66], [-9.2, 10.93, 46.56], [-4.13, 12.74, 46.55], [-7.79, 7.3, 44.33], [-7.04, 10.32, 44.33], [-9.2, 10.92, 42.15], [-4.13, 12.73, 42.15], [-7.79, 7.3, 39.96], [-7.04, 10.32, 39.96], [-9.2, 10.92, 37.77], [-4.13, 12.73, 37.77], [-7.8, 7.31, 35.58], [-7.17, 10.33, 35.58], [-9.52, 10.86, 33.29], [-4.13, 12.62, 33.41], [-7.25, 6.98, 31.02], [-7.64, 9.98, 31.11]], "largest_force_eV_per_A": 0.038}, "notes_on_the_results": {"warnings": ["Alone, the slab of RuAl₂ has states deep in its gap, as a face that isn't fully reconstructed does. Its bare levels, the dipole and the work may therefore be far from a real surface's, and so may the line-up where the crystals hardly bond.", "The joined cell has next to no gap in r²SCAN, so the offsets depend on how the states there are filled.", "The joined cell has rearranged, moving an atom of K in KCl by 1.4 Å, and another search could end elsewhere."]}, "run_times": ["structure search with the learned potential PET-MAD and D3 (252 atoms): 347 s on 16 vCPUs (Intel Xeon).", "r²SCAN+rVV10 potentials and edges of a bulk crystal in our DFT code, 2 runs (2 to 6 atoms): 6 to 8 s each on 16 vCPUs (AMD EPYC).", "HSE06 band edges of a bulk crystal in our DFT code, 2 runs (2 to 6 atoms): 7 to 12 s each on 16 vCPUs (AMD EPYC, Intel Xeon).", "r²SCAN+rVV10 relaxation of a slab in our DFT code, 3 runs (72 to 252 atoms): 31 to 735 s each on 16 vCPUs (AMD EPYC, Intel Xeon).", "r²SCAN+rVV10 single point of a slab in our DFT code (252 atoms): 342 s on 60 vCPUs (Intel Xeon).", "r²SCAN+rVV10 single point of a slab in our DFT code, 2 runs (72 to 180 atoms): 36 to 148 s each on 16 vCPUs (AMD EPYC)."]}